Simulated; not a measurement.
{"material": "I-42m Cu₂CdSiTe₄(001) on I4/mmm Ca₄P₂O(001)", "family": "junctions of semiconductors and insulators", "design": {"substrate": "Ca4P2O", "film": "Cu2CdSiTe4", "fit": 1}, "method": "One abrupt interface between two stoichiometric slabs in vacuum, at 0 K, with the film strained to the substrate. Indices are on the axes of each space group's standard setting. Each crystal was relaxed beforehand in r²SCAN+rVV10 in VASP. The learned potential PET-MAD ranked its faces and endings, and with D3 chose the arrangement, and but for magnetic metals and some other magnets set the film's thinning and inner displacements and each slab's far face, which DFT holds as they are. r²SCAN+rVV10 in our DFT code (PAW, 480 eV, dipole correction) relaxed up to 6 Å on each side of the interface, and the same atoms of each slab alone, for up to three pairs of endings. The values are those of the pair with the highest work of separation less the cost of its two cuts, which is the potential's less what the bare slabs gain in DFT. Band edges are those of the unstrained bulk crystals in HSE06, plus any spin–orbit shift from r²SCAN in VASP, lined up by the atoms' potentials in each slab's middle, and followed to the interface along any field there.", "check_against_measurements": {"summary": "The valence offsets were compared with published measurements on 103 pairs, whatever face was measured, and the conduction offsets on 40, many of them derived from measured gaps. They were 0.91 and 0.93 eV off (root mean square). Half of the valence offsets were within 0.38 eV, but 19 missed by over 1 eV, and the worst by 3.9 eV. Sorted afterwards, those with a face that is said to be made neutral by a partly filled plane, or with a warning of a field, did no better than predicting no change, and those with a gap of over 6 eV were about 1.2 eV off. The work and the dipole are unchecked. About a fifth of the library was added after this comparison: most of its magnets, ordered alloys and semimetals, every crystal of over 24 atoms, and those with Pr, Nd or a noble gas.", "properties": {"valence offset": {"bar": "missed, with a mean error in a change of 0.92 eV, against a bar of 0.35 and 1.76 for predicting no change", "least_change_taken_as_resolved": "0.95 eV"}, "conduction offset": {"bar": "missed, with a mean error in a change of 0.70 eV, against a bar of 0.35 and 1.42 for predicting no change", "least_change_taken_as_resolved": "0.95 eV"}}}, "warnings": ["Nothing tests how far the two crystals would react in time, or whether this interface could be grown. Other faces, endings or oxygen contents can give very different values."], "caution": "Some of these results are doubtful; see the notes after them.", "substrate": {"formula": "Ca4P2O", "space_group": "I4/mmm", "lattice_lengths_A": [4.483, 4.483, 15.008], "face": "(001)", "cells_in_the_ending": 1, "outer_planes_before_relaxing": "Ca, P at 0.6 Å, Ca₂O at 2.6 Å", "on_the_relaxed_bare_face": "each element's outermost atom lies at a depth of 0.0 Å for Ca, 0.4 Å for P and 2.5 Å for O", "hse06_gap_eV": 2.04, "r2scan_rvv10_gap_without_spin_orbit_coupling_eV": 1.58, "spin_orbit_coupling_included": false, "bare_ionisation_energy_eV": 3.94, "bare_electron_affinity_eV": 1.91}, "film": {"formula": "Cu2CdSiTe4", "space_group": "I-42m", "lattice_lengths_A": [6.119, 6.119, 11.788], "face": "(001)", "cells_in_the_ending": 1, "outer_planes_before_relaxing": "Cu, Te₂ at 1.4 Å, CdSi at 2.9 Å (the cut goes through a plane of Cu₂, and leaves it partly filled, with Cu)", "on_the_relaxed_bare_face": "each element's outermost atom lies at a depth of 0.0 Å for Te, 0.0 Å for Cu, 1.5 Å for Cd and 1.6 Å for Si", "note": "The lattice lengths are the unstrained crystal's, and the bare levels the strained film's.", "hse06_gap_eV": 1.14, "r2scan_rvv10_gap_without_spin_orbit_coupling_eV": 0.75, "spin_orbit_coupling_included": true, "bare_ionisation_energy_eV": 4.92, "bare_electron_affinity_eV": 3.78}, "fit": "1 cell of Cu₂CdSiTe₄(001) on 2 of Ca₄P₂O(001), with [100] along [1-10], in 40.2 Å² and 74 atoms; the film is strained by +3.6% and +3.6% in the plane and −5.0% along its normal", "values": {"valence_offset_eV": 0.13, "conduction_offset_eV": -0.76, "work_of_separation_J_per_m2": 0.83, "shortest_distance_across_A": 2.23, "interface_dipole_eV": 1.11, "alignment": "between types I and II, as the two valence edges are nearly level"}, "standard_errors": {}, "definitions": {"valence_offset_eV": "The film's valence edge less the substrate's.", "conduction_offset_eV": "The film's conduction edge less the substrate's.", "work_of_separation_J_per_m2": "The energy to part the interface into two relaxed slabs, with the film still strained.", "shortest_distance_across_A": "The shortest distance between an atom of the substrate and one of the film.", "interface_dipole_eV": "How far joining raises the film's levels against the substrate's, from where a common vacuum level puts them."}, "search": ["the learned potential PET-MAD, with D3's dispersion, relaxed 32 placings, and has a work of separation of 0.91 J/m² for this one", "Ca₄P₂O ends, before relaxing and in one cell of its face, in Ca, P at 0.6 Å, Ca₂O at 2.6 Å", "Cu₂CdSiTe₄ ends, before relaxing and in one cell of its face, in Cu, Te₂ at 1.4 Å, CdSi at 2.9 Å (the cut goes through a plane of Cu₂, and leaves it partly filled, with Cu)"], "other_endings": [], "bonding": "shortest distance across 2.23 Å (Cu–P, the film's atom first); contacts within 1.17 times their covalent radii and 0.7 Å of both atoms' shortest: Cu–P 2.5 per nm² at 2.23 Å, Te–Ca 5.0 per nm² at 3.15–3.29 Å", "structure": {"cell_A": [[4.483, 4.483, 0.0], [-4.483, 4.483, 0.0], [0.0, 0.0, 56.0]], "symbols": "Ca P Ca Ca O P Ca Ca P Ca Ca O P Ca Ca P Ca Ca O P Ca Ca P Ca Ca O P Ca Ca P Ca Ca O P Ca Ca P Ca Ca O P Ca Cu Te Te Cd Si Te Te Cu Cu Te Te Cd Si Te Te Cu Cu Te Te Cd Si Te Te Cu Cu Te Te Cd Si Te Te Cu", "substrate_atoms": 42, "positions_from_the_learned_potential_A": [[0.0, 0.01, 6.56], [2.24, 2.24, 7.01], [-2.24, 4.48, 9.07], [-0.0, 2.24, 9.07], [-0.0, 8.96, 9.03], [2.24, 2.24, 11.13], [-0.0, 8.97, 11.69], [2.24, 2.24, 13.99], [0.0, 0.0, 14.55], [0.0, 2.24, 16.59], [-2.24, 4.48, 16.59], [2.24, 2.24, 16.59], [0.0, 0.0, 18.63], [2.24, 2.24, 19.19], [-4.48, 4.48, 21.5], [2.24, 2.24, 22.05], [-2.23, 4.43, 24.14], [0.01, 2.24, 24.1], [4.48, 4.48, 24.14], [2.2, 2.22, 26.12], [-0.03, 0.08, 26.69], [0.0, 4.49, 6.56], [2.24, 6.72, 7.01], [2.24, 4.48, 9.07], [-0.0, 6.72, 9.07], [-0.0, 4.48, 9.03], [2.24, 6.72, 11.13], [-0.0, 4.48, 11.69], [-2.24, 2.24, 13.99], [0.0, 4.48, 14.55], [0.0, 6.72, 16.59], [2.24, 4.48, 16.59], [2.24, 6.72, 16.59], [0.0, 4.48, 18.63], [2.24, 6.72, 19.19], [0.0, 4.48, 21.5], [2.24, 6.72, 22.05], [2.24, 4.52, 24.07], [-0.0, 6.72, 24.14], [0.01, 4.48, 24.1], [2.24, 6.71, 26.1], [0.14, 4.44, 26.72], [-1.27, 2.25, 49.39], [0.8, 6.97, 49.44], [1.15, 2.0, 49.44], [0.97, 4.49, 47.94], [-3.52, 4.49, 47.87], [3.4, 4.5, 46.34], [-1.46, 4.48, 46.35], [-1.28, 6.73, 45.08], [-1.28, 2.25, 45.08], [0.96, 2.44, 43.81], [0.96, 6.53, 43.82], [-3.51, 4.48, 42.28], [0.97, 4.49, 42.28], [-1.08, 4.49, 40.75], [3.02, 4.49, 40.75], [-1.28, 2.25, 39.48], [-1.28, 6.73, 39.49], [0.96, 6.92, 38.22], [0.96, 2.05, 38.22], [0.97, 4.48, 36.69], [-3.51, 4.49, 36.69], [3.41, 4.49, 35.15], [-1.47, 4.49, 35.16], [-1.28, 6.73, 33.89], [-1.28, 2.25, 33.89], [0.96, 2.45, 32.62], [0.97, 6.54, 32.63], [-3.61, 4.49, 31.12], [0.92, 4.51, 31.09], [-1.13, 4.44, 29.58], [2.96, 4.41, 29.57], [-1.7, 6.63, 28.27]], "relaxed_positions_A": [[0.0, 0.01, 6.56], [2.24, 2.24, 7.01], [-2.24, 4.48, 9.07], [-0.0, 2.24, 9.07], [-0.0, 8.96, 9.03], [2.24, 2.24, 11.13], [0.0, 8.97, 11.69], [2.24, 2.24, 13.99], [0.0, 0.0, 14.55], [0.0, 2.24, 16.59], [-2.24, 4.48, 16.59], [2.24, 2.24, 16.59], [0.0, 0.0, 18.63], [2.24, 2.24, 19.19], [-4.48, 4.48, 21.5], [2.24, 2.24, 22.05], [-2.24, 4.44, 24.12], [-0.0, 2.24, 24.08], [4.48, 4.48, 24.16], [2.21, 2.22, 26.14], [-0.04, 0.07, 26.65], [0.0, 4.49, 6.56], [2.24, 6.72, 7.01], [2.24, 4.48, 9.07], [-0.0, 6.72, 9.07], [-0.0, 4.48, 9.03], [2.24, 6.72, 11.13], [0.0, 4.48, 11.69], [-2.24, 2.24, 13.99], [0.0, 4.48, 14.55], [0.0, 6.72, 16.59], [2.24, 4.48, 16.59], [2.24, 6.72, 16.59], [0.0, 4.48, 18.63], [2.24, 6.72, 19.19], [0.0, 4.48, 21.5], [2.24, 6.72, 22.05], [2.24, 4.52, 24.06], [-0.0, 6.72, 24.12], [0.0, 4.48, 24.12], [2.22, 6.71, 26.09], [0.12, 4.45, 26.66], [-1.26, 2.25, 49.42], [0.81, 6.98, 49.47], [1.16, 2.0, 49.46], [0.98, 4.49, 47.96], [-3.51, 4.49, 47.89], [3.41, 4.5, 46.37], [-1.45, 4.48, 46.37], [-1.27, 6.73, 45.11], [-1.27, 2.25, 45.11], [0.97, 2.44, 43.84], [0.97, 6.54, 43.85], [-3.5, 4.49, 42.31], [0.98, 4.49, 42.31], [-1.07, 4.49, 40.78], [3.03, 4.5, 40.78], [-1.27, 2.25, 39.51], [-1.27, 6.74, 39.51], [0.97, 6.92, 38.24], [0.97, 2.05, 38.25], [0.98, 4.49, 36.71], [-3.5, 4.49, 36.71], [3.42, 4.49, 35.18], [-1.46, 4.5, 35.18], [-1.27, 6.73, 33.91], [-1.27, 2.25, 33.92], [0.96, 2.45, 32.63], [0.98, 6.54, 32.65], [-3.58, 4.49, 31.12], [0.93, 4.51, 31.09], [-1.11, 4.43, 29.56], [2.98, 4.42, 29.59], [-1.72, 6.64, 28.3]], "largest_force_eV_per_A": 0.056}, "notes_on_the_results": {"known_limit": "Our DFT code often warns that a k-mesh, which is shifted off Γ, lacks the crystal's symmetry. For 107 bulk crystals with that warning, the HSE06 gaps were within 0.1 eV of VASP's. Its effect on the slabs is untested. ", "warnings": ["Cu₂CdSiTe₄'s bare levels, and so the dipole, are those of its partly filled plane, and may be far from a real surface's. So may the line-up, where the crystals hardly bond.", "Alone, the slab of Cu₂CdSiTe₄ has rearranged, moving an atom of Cu by 1.2 Å. Its bare levels are that slab's, and the work is measured against it."]}, "run_times": ["structure search with the learned potential PET-MAD and D3 (74 atoms): 156 s on 16 vCPUs (AMD EPYC).", "r²SCAN+rVV10 potentials and edges of a bulk crystal in our DFT code, 2 runs (7 to 8 atoms): 5 to 8 s each on 16 vCPUs (AMD EPYC).", "HSE06 band edges of a bulk crystal in our DFT code, 2 runs (7 to 8 atoms): 6 to 15 s each on 16 vCPUs (AMD EPYC).", "r²SCAN+rVV10 relaxation of a slab in our DFT code, 3 runs (32 to 74 atoms): 46 to 388 s each on 16 vCPUs (AMD EPYC, Intel Xeon).", "r²SCAN+rVV10 single point of a slab in our DFT code, 3 runs (32 to 74 atoms): 21 to 217 s each on 16 vCPUs (AMD EPYC)."]}